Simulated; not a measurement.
{"series": "Adsorption of CO on NHx-ended silicon nitride", "what_changes": "its form and face", "about": "These values are gathered from the members' own records, and the series may have further members that aren't given here. A pair of members is compared in the methods that have both. The methods disagree on it if two put it in opposite orders, each by more than any stated margin, and it's otherwise too close to tell if one is within that margin. Signs are counted likewise. A percentage is null where the mean size is within the margin. Agreement between methods doesn't show that they're right.", "quantities": [{"quantity": "adsorption energy, in eV", "methods_and_checks": ["Plane-wave PAW DFT, with one adsorbate in a periodic slab's cell. A learned potential proposed the poses, r²SCAN+rVV10 relaxed the best, and the other functionals took its lowest structure, which they relaxed again on metals and left as it was elsewhere, so another form may be lower in them. Each value is for the lowest structure found in which the adsorbate stays whole, counted from the clean slab and the free adsorbate, and is negative for binding. A member that reacted in every start, or in effect in its lowest structure, is missing. Reactions weren't searched for and no barrier was calculated, so a member with no remark on a lower product may be only metastable too. Members can also differ in their cell, as each one's coverage shows, and unlike surfaces in their slab's thickness and in how fully they're ended."], "members": [{"member": "β-Si₃N₄(0001) with 6.0 NH₂ and 6.0 NH per nm²", "note": "0.7 per nm²; no bond to the surface; the search also met a lower product of a reaction, at -0.26 eV in r²SCAN+rVV10; its class is unchecked against measurements", "r²SCAN+rVV10": -0.17, "rev-vdW-DF2": -0.14, "RPBE-D3": -0.17, "HSE06-D3": -0.18, "ωB97M-V": -0.16}, {"member": "β-Si₃N₄(10-10) with 4.5 NH₂ and 4.5 NH per nm²", "note": "0.8 per nm²; no bond to the surface; its class is unchecked against measurements", "r²SCAN+rVV10": -0.2, "rev-vdW-DF2": -0.19, "RPBE-D3": -0.22, "HSE06-D3": -0.24, "ωB97M-V": -0.21}, {"member": "amorphous Si₃N₄ with 4.3 NH₂ and 4.3 NH per nm²", "note": "0.9 per nm²; no bond to the surface; counted from a metastable form of the clean slab; the search also met a lower product of a reaction, at -0.94 eV in r²SCAN+rVV10; its class is unchecked against measurements", "r²SCAN+rVV10": -0.25, "rev-vdW-DF2": -0.22, "RPBE-D3": -0.25, "HSE06-D3": -0.28, "ωB97M-V": -0.25}], "agreement": {"margin": 0.05, "all methods": {"on_each_member's_sign": {"agree": 3, "disagree": 0}, "on_each_pair's_order": {"agree": 1, "disagree": 0, "too_close_to_tell": 2}}, "rev-vdW-DF2 against r²SCAN+rVV10": {"on_each_member's_sign": {"agree": 3, "disagree": 0}, "on_each_pair's_order": {"agree": 1, "disagree": 0, "too_close_to_tell": 2}, "mean_difference": 0.0233, "mean_absolute_difference_as_percent_of_the_mean_size": 11.3, "mean_absolute_difference_in_changes_between_members_as_percent_of_their_mean_size": 25.0}, "RPBE-D3 against r²SCAN+rVV10": {"on_each_member's_sign": {"agree": 3, "disagree": 0}, "on_each_pair's_order": {"agree": 1, "disagree": 0, "too_close_to_tell": 2}, "mean_difference": -0.00667, "mean_absolute_difference_as_percent_of_the_mean_size": 3.2, "mean_absolute_difference_in_changes_between_members_as_percent_of_their_mean_size": 25.0}, "HSE06-D3 against r²SCAN+rVV10": {"on_each_member's_sign": {"agree": 3, "disagree": 0}, "on_each_pair's_order": {"agree": 1, "disagree": 0, "too_close_to_tell": 2}, "mean_difference": -0.0267, "mean_absolute_difference_as_percent_of_the_mean_size": 12.9, "mean_absolute_difference_in_changes_between_members_as_percent_of_their_mean_size": 37.5}, "ωB97M-V against r²SCAN+rVV10": {"on_each_member's_sign": {"agree": 3, "disagree": 0}, "on_each_pair's_order": {"agree": 1, "disagree": 0, "too_close_to_tell": 2}, "mean_difference": 0.0, "mean_absolute_difference_as_percent_of_the_mean_size": 3.2, "mean_absolute_difference_in_changes_between_members_as_percent_of_their_mean_size": 25.0}}}]}